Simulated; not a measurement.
{"film": "amorphous In–Ta oxide (In:Ta = 5:1)", "defect": "an oxygen vacancy", "series": "Oxygen vacancies in amorphous In–Ta oxide (In:Ta = 5:1), from site to site", "method": "Plane-wave PAW DFT in our DFT code, at the one k-point (¼, ¼, ¼) and at the film's own fixed lattice. r²SCAN found the structures, with the middle of a smooth cutoff at 330 eV in the searches and then at 540 eV. HSE06, DD-PBE0 and HISS are single points at those structures, at 510 eV. DD-PBE0 has 1/ε∞ = 0.243 of exact exchange, by the film's calculated ε∞, and HISS is a double range-separated hybrid. An even number of electrons was relaxed without spin, and then tested for a lower magnetic state in r²SCAN, but in the hybrids' single points only at saddles with a narrow gap, and where Ta has about a fifth or more of r²SCAN's highest filled level. \"HSE06, relaxed\" is no single point, but has each structure converged again in HSE06. At each charge DFT relaxed starting structures about the site, and for a full shell that stayed there a learned potential proposed more. The lowest form at the site was taken, which needn't be the lowest in the cell. Where hops were searched, it then settled, step by step, into any lower minimum that it reaches with its electrons kept, either over less than 0.2 eV or, if that minimum is no hop away, by a way no higher than its lowest hop. Values are for the settled form unless they say otherwise. No search was made for single electrons on one or two Ta ions, which r²SCAN may not hold. A vacancy lies at that O site of the perfect film which is left over when all O are matched to those by the least movement, so it can move while trapped electrons stay on some of the same metals. An ionised one often settles at another site, and its main level then includes that move. Annealing, which wasn't done, would let an ionised one find lower sites and the glass close up further about it, and so raise its levels. Where no other start held two electrons, some moved metals or an O by 1 to 3 Å to make room for them, and how fast such a form arises is unknown. A hop moves an O or H by over 1.5 Å to another site, or changes what an H is bonded to. It keeps any trapped electrons at every minimum and saddle on its way, and in r²SCAN has a barrier back of at least 0.15 eV. Its barrier is r²SCAN's highest saddle over the start, with no zero-point energy or correction for images. Where it has several, those within 0.1 eV of that one were tested too, and some lower ones, as where its prefactor is large. Its rate adds the waiting time over any of them that lengthens the wait by a quarter or more in some method. An untested one may still be the slowest. A rate is along that one way, and counts no time in any minimum but the start. A hop's end may fall further. A single hop may be undone, so these aren't the activation energies of diffusion. Climbing-image nudged elastic bands (NEBs) ran towards the likeliest neighbouring minima. A saddle was sought at each hump, and any that converged was relaxed down both sides, until saddles, or NEBs with no hump, joined the two ends, or a few rounds had run. The lowest hops found are given, with each sort of end in turn. Rates are from harmonic transition-state theory with quantum modes and no thermal expansion, times Skodje and Truhlar's tunnelling factor for a parabolic barrier. A prefactor is one saddle's rate divided by exp(−barrier/kT), so it includes the zero-point energy, which the barrier leaves out. Every method's rate has r²SCAN's prefactor, in which any other mode within 15 cm⁻¹ of zero counts as 15. The modes are the whole cell's, at the lower cutoff. Structures and charges are r²SCAN's. A metal counts as bonded to O and to H within 2.65 and 2.45 Å for In and 2.6 and 2.3 Å for Ta. A bond to O is broken or made if it passes that by 0.15 Å on both sides. Coordinates are in Å from the O, the vacant site, the H or the middle of two H.", "film's_making": "The film is modelled by 6 cubic and periodic cells of 160 atoms, with no surface and no hydrogen of their own. They're fully oxidised (In at +3, Ta at +5), so no cation dopes them, and they have no carriers. A learned potential cooled each from a melt, at 30 K/ps from 1,900 to 700 K, at no pressure. Its cations began mixed at random, and cells so small can't show whether they would separate. r²SCAN relaxed the cells to zero pressure, though a cube keeps a shear stress, mostly of 1 to 2 GPa, and aged them: it put a vacancy (neutral, and +2) or a proton at each O, or a hydride beside each metal atom, relaxed, undid that and relaxed again, and kept forms that were over 0.04 eV lower with no O–O or metal–metal bond. A wider search can still find lower ones. A sputtered or ALD film isn't made so, and its structure may differ.", "known_errors": "A random sample of defects was repeated, across some tens of amorphous oxides of In or Sn with various other cations. At the same structures, 55 r²SCAN barriers differed in VASP by 0.04 eV (root mean square; 5% of their mean). Against the RPA at the same structures, 227 barriers differed by 14% of their mean in r²SCAN, 8% in HSE06, 7% in DD-PBE0 and 18% in HISS (root mean squares). On average r²SCAN's were 7% lower, and HISS's 7% higher. The following tests are of the same methods in amorphous In–Ga–Zn oxides, and not in this film. At 34 sites r²SCAN's search was repeated with twice the effort and another seed. Of their 50 lowest barriers, 37 stayed within 0.05 eV. The rest moved by a median of 24%, and three several-fold, mostly as the defect began in another form. At the full cutoff and with opposite finite differences, 12 hops' r²SCAN prefactors moved by 0.08 of a decade (root mean square; 20%), but the harmonic approximation itself wasn't tested. Converged again in cells eight times as large, in r²SCAN at the lower cutoff, 61 barriers moved by 0.10 eV (root mean square; 12% of their mean), and most where the defect rearranges the film widely. Nine more had saddles whose filled level lay over r²SCAN's conduction edge or within 0.3 eV of it, and at least four of those ionised. Even with their electrons kept at the defect, the nine fell by 25% on average (17% in HSE06 at those structures), and two by over 75%. ", "lab_check": "Nothing that this method gives for defects in this film has been checked against measurements. Against six measured amorphous oxides with Sn or Mg, HSE06's gaps were on average 31% too narrow, and HISS's and DD-PBE0's 12 and 15% off (root mean squares). What follows is of the same method in oxides of In, Ga and Zn alone. We found no measured barrier or rate that is known to be this defect's, so these values are unchecked. Models of films' anneals and transistors' drift that were built on like calculations have missed their tests against measurements.", "cell": {"atoms": "In50 Ta10 O100", "side_Å": 12.8, "film's_density_g/cm³": 7.25}, "site": "cell 4, site 99 (In3Ta), an O that was chosen at random, apart from its cell's others", "charges": [{"charge": "+2", "start": {"vacant_O_site_in_the_perfect_film,_which_isn't_the_chosen_one": {"its_metals_(and_how_many_O_each_has)": "Ta at 1.99 Å (6 O), In at 2.22 Å (5 O), In at 2.26 Å (7 O)", "Bader_charge_e": -1.28, "electron's_potential_energy_over_the_mean_at_O_eV": -0.21}}, "search": "22 relaxations at neighbouring places, 31 NEBs and 28 saddles", "hops": [{"hop": "the vacancy moves", "saddles_on_the_way": 2, "at_the_highest": "a rearrangement on the way", "film's_change": {"furthest_move": "O by 1.87 Å", "move_over_0.5_Å": "11 O, 4 In and 1 Ta", "bonds_broken": "12 In–O", "bonds_made": "12 In–O and 1 Ta–O"}, "saddle": {"its_unstable_mode_moves_most": "O", "moving_O's_metals": "Ta at 1.93 Å (5 O), Ta at 2.11 Å (5 O), In at 2.47 Å (6 O), In at 2.61 Å (7 O)", "atoms_within_3.5_Å_of_the_moving_O_xyz": "O 0.00 0.00 0.00; Ta -1.06 0.67 1.47; Ta 0.48 -1.67 -1.19; In 0.07 1.48 -1.98; O -0.74 -0.73 -2.37; O 2.18 -1.29 -0.52; In 2.08 -0.30 1.54; O 0.58 1.09 2.38; O -2.58 -0.56 0.46; O -0.11 2.82 -0.33; O -0.35 -2.86 -0.02; O 2.02 0.82 -2.19; O -1.48 -0.55 2.81; In -2.86 -0.10 -1.56; O -2.02 1.78 -1.90; O -2.10 2.23 1.50", "imaginary_wavenumber_cm⁻¹": 47}, "end": {"metals_about_the_emptied_site": "In2Ta"}, "end_over_the_start_eV": {"r²SCAN": 0.07, "HSE06": 0.16, "DD-PBE0": 0.15, "HISS": 0.3, "HSE06, relaxed": 0.2}, "barrier_eV": {"r²SCAN": 0.26, "HSE06": 0.37, "DD-PBE0": 0.36, "HISS": 0.57}, "barrier's_range_across_methods": {"eV": 0.31, "percent_of_their_mean": 80}, "zero-point_change_eV": -0.03, "other_saddles_that_slow_it": [{"over_r²SCAN's_highest_eV": {"r²SCAN": -0.05, "HSE06": -0.26, "DD-PBE0": -0.24, "HISS": -0.48}, "imaginary_wavenumber_cm⁻¹": 68, "zero-point_change_eV": 0.02, "prefactor_THz": {"100 °C": 1.5, "250 °C": 1.7, "400 °C": 1.8}}], "rates": {"100 °C": {"prefactor_THz": 6.6, "log10_of_the_rate_per_second": {"r²SCAN": 9.0, "HSE06": 7.8, "DD-PBE0": 8.0, "HISS": 5.1}, "range_in_decades": 3.9}, "250 °C": {"prefactor_THz": 5.9, "log10_of_the_rate_per_second": {"r²SCAN": 9.9, "HSE06": 9.2, "DD-PBE0": 9.3, "HISS": 7.3}, "range_in_decades": 2.7}, "400 °C": {"prefactor_THz": 5.7, "log10_of_the_rate_per_second": {"r²SCAN": 10.5, "HSE06": 10.0, "DD-PBE0": 10.0, "HISS": 8.5}, "range_in_decades": 2.0}}, "notes": ["At the saddle, a run in relaxed HSE06 failed.", "Its rates count the other saddle given too, while the barrier and the prefactor beside them are those of r²SCAN's highest alone. A height over it is from single points at both saddles, as the search left them, with spin tested only at a narrow gap."]}, {"hop": "the vacancy moves", "saddles_on_the_way": 1, "film's_change": {"furthest_move": "O by 1.51 Å", "move_over_0.5_Å": "10 O, 2 Ta and 2 In", "bonds_broken": "7 In–O and 1 Ta–O", "bonds_made": "5 In–O and 2 Ta–O"}, "saddle": {"its_unstable_mode_moves_most": "Ta", "moving_O's_metals": "Ta at 1.87 Å (5 O), In at 2.12 Å (5 O)", "atoms_within_3.5_Å_of_the_moving_O_xyz": "O 0.00 0.00 0.00; Ta 0.71 0.85 1.51; In -0.99 0.06 -1.88; O 0.40 -0.56 2.70; In 0.17 -2.68 0.84; O -0.11 2.55 1.21; O 0.34 -2.46 -1.39; O 2.15 -2.12 0.30; O 0.10 1.81 -2.43; O 2.54 0.83 1.60; O 1.99 2.44 -0.66; O -1.64 -2.16 1.74; O -3.03 -0.32 -1.08; O 1.59 -0.52 -2.85; Ta 2.19 -1.92 -1.73; In -0.19 3.30 -0.85; In -3.19 -1.06 0.84", "imaginary_wavenumber_cm⁻¹": 45}, "end": {"metals_about_the_emptied_site": "InTa2"}, "end_over_the_start_eV": {"r²SCAN": 0.12, "HSE06": 0.06, "DD-PBE0": 0.07, "HISS": 0.08}, "barrier_eV": {"r²SCAN": 0.4, "HSE06": 0.25, "DD-PBE0": 0.26, "HISS": 0.17, "HSE06, relaxed": 0.25}, "barrier's_range_across_methods": {"eV": 0.23, "percent_of_their_mean": 86}, "zero-point_change_eV": 0.06, "rates": {"100 °C": {"prefactor_THz": 0.17, "log10_of_the_rate_per_second": {"r²SCAN": 5.9, "HSE06": 7.9, "DD-PBE0": 7.7, "HISS": 9.0, "HSE06, relaxed": 7.9}, "range_in_decades": 3.1}, "250 °C": {"prefactor_THz": 0.24, "log10_of_the_rate_per_second": {"r²SCAN": 7.6, "HSE06": 9.0, "DD-PBE0": 8.8, "HISS": 9.8, "HSE06, relaxed": 9.0}, "range_in_decades": 2.2}, "400 °C": {"prefactor_THz": 0.28, "log10_of_the_rate_per_second": {"r²SCAN": 8.5, "HSE06": 9.6, "DD-PBE0": 9.5, "HISS": 10.2, "HSE06, relaxed": 9.6}, "range_in_decades": 1.7}}, "notes": ["At the end, relaxing in HSE06 led to another structure, with a move of 0.6 Å, so that has no value."]}, {"hop": "the vacancy moves", "saddles_on_the_way": 1, "film's_change": {"furthest_move": "O by 2.61 Å", "move_over_0.5_Å": "5 O and 1 In", "bonds_broken": "5 In–O", "bonds_made": "3 In–O and 1 Ta–O"}, "saddle": {"its_unstable_mode_moves_most": "O", "moving_O's_metals": "In at 1.98 Å (5 O), In at 1.99 Å (5 O)", "atoms_within_3.5_Å_of_the_moving_O_xyz": "O 0.00 0.00 0.00; In 1.46 -1.07 0.81; In -1.47 0.01 -1.35; O 2.03 1.16 1.16; O -1.17 2.39 0.76; O -2.99 0.37 0.05; O 1.60 -2.48 -0.86; O 0.47 2.23 -2.12; In 2.31 1.91 -0.85; In 0.60 2.41 2.05; O -1.78 -2.02 -1.83; In -2.41 1.00 2.14; O -0.63 0.08 -3.32; Ta -0.59 3.28 -0.76; O 0.69 -2.70 2.02", "imaginary_wavenumber_cm⁻¹": 122}, "end": {"metals_about_the_emptied_site": "In3"}, "end_over_the_start_eV": {"r²SCAN": -0.3, "HSE06": -0.4, "DD-PBE0": -0.4, "HISS": -0.5, "HSE06, relaxed": -0.36}, "barrier_eV": {"r²SCAN": 0.47, "HSE06": 0.43, "DD-PBE0": 0.44, "HISS": 0.4, "HSE06, relaxed": 0.48}, "barrier's_range_across_methods": {"eV": 0.08, "percent_of_their_mean": 17}, "zero-point_change_eV": 0.01, "rates": {"100 °C": {"prefactor_THz": 0.29, "log10_of_the_rate_per_second": {"r²SCAN": 5.1, "HSE06": 5.6, "DD-PBE0": 5.6, "HISS": 6.1, "HSE06, relaxed": 5.0}, "range_in_decades": 1.0}, "250 °C": {"prefactor_THz": 0.29, "log10_of_the_rate_per_second": {"r²SCAN": 6.9, "HSE06": 7.3, "DD-PBE0": 7.3, "HISS": 7.6, "HSE06, relaxed": 6.9}, "range_in_decades": 0.7}, "400 °C": {"prefactor_THz": 0.29, "log10_of_the_rate_per_second": {"r²SCAN": 7.9, "HSE06": 8.2, "DD-PBE0": 8.2, "HISS": 8.5, "HSE06, relaxed": 7.9}, "range_in_decades": 0.6}}}]}, {"charge": "0", "start": {"vacant_O_site_in_the_perfect_film": {"its_metals_(and_how_many_O_each_has)": "Ta at 2.15 Å (6 O), In at 2.17 Å (6 O), In at 2.18 Å (5 O), In at 2.22 Å (5 O)", "Bader_charge_e": -1.29, "electron's_potential_energy_over_the_mean_at_O_eV": -0.37}, "trapped_electrons": {"of_the_highest_filled_level": "In with 3 O has 33% (and gains 0.94 e)"}}, "search": "15 relaxations at neighbouring places, 12 NEBs and 14 saddles", "ionising": "It can give electrons to the conduction band. In r²SCAN the lowest such way found has its top 0.06 eV over the start. That is only an upper bound, and has no rate, since the band lies well over its true edge at this k-point.", "hops": "None with a converged saddle and its electrons trapped all the way was found within about 3.5 eV, which doesn't show that there is none.", "notes": ["The search went on past any minimum in which its electrons stayed on the same two metals, or in the same lone pair of a Sn, Sb or Ge, and counted that as its own site."]}], "note_on_the_runs": "A run of rough relaxations has up to four, with the time of all and the steps of the longest.", "run_times": ["rough r²SCAN relaxations of a search, in our DFT code, 12 runs (159 atoms): 323 to 1,069 s each on 4 vCPUs (AMD EPYC, AMD EPYC 9755, Intel Xeon).", "rough r²SCAN bands, with their saddles and descents, in our DFT code, 43 runs (159 atoms): 290 to 3,810 s each on 4 vCPUs (AMD EPYC, Intel Xeon).", "r²SCAN saddle search and single point, in our DFT code, 4 runs (159 atoms): 315 to 487 s each on 8 vCPUs (AMD EPYC, Intel Xeon).", "single points in HSE06, DD-PBE0, HISS, with the search for lower states, in our DFT code, 6 runs (159 atoms): 774 to 2,286 s each on 16 vCPUs (AMD EPYC, Intel Xeon).", "r²SCAN relaxation and single point, in our DFT code, 3 runs (159 atoms): 257 to 433 s each on 8 vCPUs (AMD EPYC, Intel Xeon).", "HSE06 relaxation and single point, in our DFT code, 3 runs (159 atoms): 400 to 1,434 s each on 16 vCPUs (AMD EPYC, Intel Xeon).", "the whole cell's rough r²SCAN force constants, by finite differences, in our DFT code, 4 runs (159 atoms): 3,396 to 4,093 s each on 16 vCPUs (AMD EPYC).", "HSE06 saddle search and single point, in our DFT code, 2 runs (159 atoms): 1,305 to 1,358 s each on 16 vCPUs (AMD EPYC).", "the whole cell's rough r²SCAN force constants, by finite differences, in our DFT code (159 atoms): 172 s on one H100.", "single points in r²SCAN, HSE06, DD-PBE0, HISS, with the search for lower states, in our DFT code, 2 runs (159 atoms): 47 to 73 s each on one H100."]}